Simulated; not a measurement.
{"material": "R-3c AlF₃(01-12) on P4₂/mnm CoF₂(100)", "family": "junctions of semiconductors and insulators", "design": {"substrate": "CoF2", "film": "AlF3", "fit": 1}, "method": "One abrupt interface between two stoichiometric slabs in vacuum, at 0 K, with the film strained to the substrate. Indices are on the axes of each space group's standard setting. Each crystal was relaxed beforehand in r²SCAN+rVV10 in VASP. The learned potential PET-MAD ranked its faces and endings, and with D3 chose the arrangement, and but for magnetic metals and some other magnets set the film's thinning and inner displacements and each slab's far face, which DFT holds as they are. r²SCAN+rVV10 in our DFT code (PAW, 480 eV, dipole correction) relaxed up to 6 Å on each side of the interface, and the same atoms of each slab alone, for up to three pairs of endings. The values are those of the pair with the highest work of separation less the cost of its two cuts, which is the potential's less what the bare slabs gain in DFT. Band edges are those of the unstrained bulk crystals in HSE06, plus any spin–orbit shift from r²SCAN in VASP, lined up by the atoms' potentials in each slab's middle, and followed to the interface along any field there.", "check_against_measurements": {"summary": "The valence offsets were compared with published measurements on 103 pairs, whatever face was measured, and the conduction offsets on 40, many of them derived from measured gaps. They were 0.91 and 0.93 eV off (root mean square). Half of the valence offsets were within 0.38 eV, but 19 missed by over 1 eV, and the worst by 3.9 eV. Sorted afterwards, those with a face that is said to be made neutral by a partly filled plane, or with a warning of a field, did no better than predicting no change, and those with a gap of over 6 eV were about 1.2 eV off. The work and the dipole are unchecked. About a fifth of the library was added after this comparison: most of its magnets, ordered alloys and semimetals, every crystal of over 24 atoms, and those with Pr, Nd or a noble gas.", "properties": {"valence offset": {"bar": "missed, with a mean error in a change of 0.92 eV, against a bar of 0.35 and 1.76 for predicting no change", "least_change_taken_as_resolved": "0.95 eV"}, "conduction offset": {"bar": "missed, with a mean error in a change of 0.70 eV, against a bar of 0.35 and 1.42 for predicting no change", "least_change_taken_as_resolved": "0.95 eV"}}}, "known_limit": "Our DFT code often warns that a k-mesh, which is shifted off Γ, lacks the crystal's symmetry. For 107 bulk crystals with that warning, the HSE06 gaps were within 0.1 eV of VASP's. Its effect on the slabs is untested.", "warnings": ["HSE06 can miss a magnet's gap by over 1 eV. It makes those of iron(III)'s and chromium(III)'s oxides too wide, and those of manganese(II)'s compounds too narrow.", "Nothing tests how far the two crystals would react in time, or whether this interface could be grown. Other faces, endings or oxygen contents can give very different values."], "caution": "Some of these results are doubtful; see the notes after them.", "substrate": {"formula": "CoF2", "space_group": "P4_2/mnm", "lattice_lengths_A": [4.632, 4.632, 3.179], "face": "(100)", "cells_in_the_ending": 1, "outer_planes_before_relaxing": "F, Co at 0.9 Å, F at 1.8 Å, F at 2.3 Å", "on_the_relaxed_bare_face": "each element's outermost atom lies at a depth of 0.0 Å for F and 1.0 Å for Co", "space_group_note": "The group is that without the spins. The cell was relaxed in a magnetic order of lower symmetry.", "hse06_gap_eV": 4.97, "r2scan_rvv10_gap_without_spin_orbit_coupling_eV": 1.71, "spin_orbit_coupling_included": false, "bare_ionisation_energy_eV": 8.06, "bare_electron_affinity_eV": 3.1}, "film": {"formula": "AlF3", "space_group": "R-3c", "lattice_lengths_A": [4.795, 4.795, 12.48], "face": "(01-12)", "cells_in_the_ending": 1, "outer_planes_before_relaxing": "F, F₂ at 1.4 Å, Al₂ at 1.7 Å, F₂ at 2.1 Å (the cut goes through a plane of F₂, and leaves it partly filled, with F)", "on_the_relaxed_bare_face": "each element's outermost atom lies at a depth of 0.0 Å for F and 1.5 Å for Al", "note": "The lattice lengths are the unstrained crystal's, and the bare levels the strained film's.", "hse06_gap_eV": 10.75, "r2scan_rvv10_gap_without_spin_orbit_coupling_eV": 9.22, "spin_orbit_coupling_included": false, "bare_ionisation_energy_eV": 13.59, "bare_electron_affinity_eV": 2.85}, "fit": "2 cells of AlF₃(01-12) on 3 of CoF₂(100), with [2-1-10] along [010], in 44.2 Å² and 168 atoms; the film is strained by −3.4% and −4.6% in the plane and −1.2% along its normal", "values": {"valence_offset_eV": -3.52, "conduction_offset_eV": 2.26, "work_of_separation_J_per_m2": 1.33, "shortest_distance_across_A": 1.82, "interface_dipole_eV": 2.01, "alignment": "straddling (type I), with the lower conduction edge in CoF₂ and the higher valence edge in CoF₂"}, "standard_errors": {}, "definitions": {"valence_offset_eV": "The film's valence edge less the substrate's.", "conduction_offset_eV": "The film's conduction edge less the substrate's.", "work_of_separation_J_per_m2": "The energy to part the interface into two relaxed slabs, with the film still strained.", "shortest_distance_across_A": "The shortest distance between an atom of the substrate and one of the film.", "interface_dipole_eV": "How far joining raises the film's levels against the substrate's, from where a common vacuum level puts them."}, "search": ["the learned potential PET-MAD, with D3's dispersion, relaxed 32 placings, and has a work of separation of 1.30 J/m² for this one", "CoF₂ ends, before relaxing and in one cell of its face, in F, Co at 0.9 Å, F at 1.8 Å, F at 2.3 Å", "AlF₃ ends, before relaxing and in one cell of its face, in F, F₂ at 1.4 Å, Al₂ at 1.7 Å, F₂ at 2.1 Å (the cut goes through a plane of F₂, and leaves it partly filled, with F)", "the potential has no spin, and was given Zn in place of Co"], "other_endings": [], "bonding": "shortest distance across 1.82 Å (Al–F, the film's atom first); contacts within 1.17 times their covalent radii and 0.7 Å of both atoms' shortest: Al–F 4.5 per nm² at 1.82 Å, F–Co 2.3 per nm² at 1.86 Å", "magnetism": ["bulk CoF₂ is antiferromagnetic, with 2.7 µB on Co, which came lowest from 7 collinear starts in VASP's r²SCAN before it was relaxed; longer and non-collinear orders weren't tried, and the real crystal's may differ", "in our DFT code's spheres, which differ from VASP's, its magnetic atoms nearest the interface have 2.5 to 2.6 µB on Co, against 2.5 µB on Co at the bare face; inside the slab they have 2.6 µB on Co", "CoF₂'s cells are counted as magnetic ones, and its slab's moments needn't cancel", "with spins started as in the bulk, the joined cell has 0.0 µB, and its parts 0.0"], "moments_of_the_structures_atoms_bohr_magnetons": [-0.09, -2.53, -0.01, 0.02, 2.58, 0.02, -0.02, -2.58, -0.02, 0.02, 2.58, 0.02, -0.02, -2.58, -0.02, 0.02, 2.58, 0.02, -0.03, -2.56, -0.01, 0.03, 2.48, 0.04, -0.09, -2.53, -0.01, 0.02, 2.58, 0.02, -0.02, -2.58, -0.02, 0.02, 2.58, 0.02, -0.02, -2.58, -0.02, 0.02, 2.58, 0.03, -0.02, -2.57, -0.03, 0.03, 2.55, 0.1, -0.09, -2.53, -0.01, 0.02, 2.58, 0.02, -0.02, -2.58, -0.02, 0.02, 2.58, 0.02, -0.02, -2.58, -0.02, 0.02, 2.58, 0.02, -0.02, -2.56, -0.03, 0.03, 2.55, 0.04, -0.0, -0.0, -0.0, 0.0, 0.0, -0.0, 0.0, 0.0, 0.0, -0.0, -0.0, 0.0, 0.0, -0.0, -0.0, -0.0, 0.0, 0.0, 0.0, -0.0, -0.0, -0.0, 0.0, 0.0, 0.0, -0.0, -0.0, 0.0, -0.0, 0.0, -0.0, -0.0, 0.0, -0.0, -0.0, 0.0, -0.0, 0.0, 0.0, -0.0, 0.0, 0.0, 0.0, 0.0, 0.0, 0.0, 0.0, 0.05, -0.0, 0.0, -0.0, 0.0, -0.0, -0.0, 0.0, -0.0, 0.0, 0.0, 0.0, -0.0, -0.0, -0.0, -0.0, 0.0, -0.0, -0.0, -0.0, 0.0, 0.0, -0.0, -0.0, 0.0, 0.0, -0.0, 0.0, -0.0, -0.0, -0.0, -0.0, -0.0, 0.0, 0.0, 0.0, 0.0, -0.0, 0.0, 0.0, 0.0, 0.0, 0.0, 0.0, 0.0, 0.0, 0.0, 0.0, 0.05], "structure": {"cell_A": [[0.0, 4.632, 0.0], [-9.537, 0.0, 0.0], [0.0, 0.0, 53.76]], "symbols": "F Co F F Co F F Co F F Co F F Co F F Co F F Co F F Co F F Co F F Co F F Co F F Co F F Co F F Co F F Co F F Co F F Co F F Co F F Co F F Co F F Co F F Co F F Co F F Co F F F F Al Al F F F F F F Al Al F F F F F F Al Al F F F F F F Al Al F F F F F F Al Al F F F F F F Al Al F F F F F F Al Al F F F F F F Al Al F F F F F F Al Al F F F F F F Al Al F F F F F F Al Al F F F F F F Al Al F F F", "substrate_atoms": 72, "positions_from_the_learned_potential_A": [[-6.36, 1.7, 7.18], [-4.77, 2.27, 8.13], [-6.36, 3.33, 9.01], [-4.77, 0.96, 9.63], [-6.36, 0.0, 10.51], [-4.77, 3.7, 11.41], [-6.36, 1.39, 11.95], [-4.77, 2.32, 12.85], [-6.36, 3.23, 13.76], [-4.77, 0.91, 14.26], [-6.36, 4.63, 15.17], [-4.77, 3.72, 16.08], [-6.36, 1.41, 16.57], [-4.77, 2.32, 17.48], [-6.36, 3.23, 18.39], [-4.77, 0.91, 18.89], [-6.36, 0.0, 19.8], [-4.82, 3.7, 20.71], [-6.36, 1.31, 21.4], [-4.75, 2.26, 22.11], [-6.36, 3.17, 23.25], [-4.66, 0.93, 23.7], [-6.36, 0.16, 24.28], [-4.12, 4.13, 26.0], [-3.18, 1.7, 7.18], [-1.59, 2.27, 8.13], [-3.18, 3.33, 9.01], [-1.59, 0.96, 9.63], [-3.18, 0.0, 10.51], [-1.59, 3.7, 11.41], [-3.18, 1.39, 11.95], [-1.59, 2.32, 12.85], [-3.18, 3.23, 13.76], [-1.59, 0.91, 14.26], [-3.18, 4.63, 15.17], [-1.59, 3.72, 16.08], [-3.18, 1.41, 16.57], [-1.59, 2.32, 17.48], [-3.18, 3.23, 18.39], [-1.59, 0.91, 18.89], [-3.18, 0.0, 19.8], [-1.59, 3.71, 20.71], [-3.18, 1.4, 21.22], [-1.59, 2.45, 22.22], [-3.33, 3.33, 22.92], [-1.6, 0.87, 23.38], [-2.99, 4.57, 24.5], [-1.58, 3.22, 24.7], [-0.0, 1.7, 7.18], [-7.95, 2.27, 8.13], [-0.0, 3.33, 9.01], [-7.95, 0.96, 9.63], [-0.0, 0.0, 10.51], [-7.95, 3.7, 11.41], [-9.54, 1.39, 11.95], [-7.95, 2.32, 12.85], [0.0, 3.23, 13.76], [-7.95, 0.91, 14.26], [0.0, 4.63, 15.17], [-7.95, 3.72, 16.08], [0.0, 1.41, 16.57], [-7.95, 2.32, 17.48], [0.0, 3.23, 18.39], [-7.95, 0.91, 18.89], [0.0, 0.0, 19.8], [-7.9, 3.7, 20.7], [-0.01, 1.4, 21.22], [-7.97, 2.27, 22.1], [-9.39, 3.34, 22.9], [-8.06, 0.94, 23.69], [-0.19, 4.59, 24.48], [-8.6, 4.16, 25.97], [-2.36, 4.21, 46.58], [-1.6, 2.08, 45.31], [-8.79, 2.63, 45.36], [-2.53, 3.61, 45.03], [-0.18, 1.33, 44.66], [-8.26, 0.41, 44.46], [-1.03, 4.45, 44.43], [-0.32, 1.92, 43.04], [-2.7, 3.08, 43.18], [-9.12, 4.46, 41.83], [-1.97, 0.47, 41.84], [-0.48, 1.3, 41.35], [-2.85, 3.61, 41.44], [-1.37, 2.78, 40.97], [-8.53, 2.15, 40.96], [-2.95, 4.18, 39.67], [-0.58, 0.75, 39.67], [-2.16, 2.15, 38.39], [-9.32, 2.77, 38.39], [-3.05, 3.62, 37.97], [-0.67, 1.31, 37.97], [-8.71, 0.46, 37.55], [-1.56, 4.47, 37.54], [-0.76, 1.87, 36.26], [-3.16, 3.06, 36.26], [-9.51, 4.47, 34.97], [-2.35, 0.46, 34.97], [-0.86, 1.31, 34.55], [-3.24, 3.62, 34.55], [-1.75, 2.78, 34.14], [-8.9, 2.15, 34.13], [-3.33, 4.18, 32.84], [-0.96, 0.75, 32.84], [-2.62, 2.14, 31.56], [-0.24, 2.79, 31.56], [-3.5, 3.62, 31.13], [-1.12, 1.31, 31.11], [-9.15, 0.47, 30.7], [-2.0, 4.45, 30.7], [-1.28, 1.86, 29.39], [-3.67, 3.06, 29.42], [-0.55, 4.47, 28.09], [-2.94, 0.47, 28.12], [-1.45, 1.32, 27.65], [-3.85, 3.62, 27.7], [-2.35, 2.8, 27.28], [-9.48, 2.16, 27.23], [-1.61, 0.79, 25.95], [-7.13, 4.21, 46.58], [-6.37, 2.08, 45.31], [-4.02, 2.63, 45.36], [-7.3, 3.61, 45.03], [-4.95, 1.33, 44.66], [-3.49, 0.41, 44.46], [-5.8, 4.45, 44.43], [-5.08, 1.92, 43.04], [-7.47, 3.08, 43.18], [-4.35, 4.46, 41.83], [-6.73, 0.47, 41.84], [-5.25, 1.3, 41.35], [-7.62, 3.61, 41.44], [-6.14, 2.78, 40.97], [-3.76, 2.15, 40.96], [-7.72, 4.18, 39.67], [-5.35, 0.75, 39.67], [-6.93, 2.15, 38.39], [-4.55, 2.77, 38.39], [-7.82, 3.62, 37.97], [-5.44, 1.31, 37.97], [-3.94, 0.46, 37.55], [-6.33, 4.47, 37.54], [-5.53, 1.87, 36.26], [-7.92, 3.06, 36.26], [-4.74, 4.47, 34.97], [-7.12, 0.46, 34.97], [-5.63, 1.31, 34.55], [-8.01, 3.62, 34.55], [-6.52, 2.78, 34.14], [-4.13, 2.15, 34.13], [-8.1, 4.18, 32.84], [-5.73, 0.75, 32.84], [-7.4, 2.14, 31.57], [-5.01, 2.79, 31.58], [-8.27, 3.62, 31.12], [-5.89, 1.31, 31.13], [-4.38, 0.48, 30.71], [-6.77, 4.45, 30.7], [-6.05, 1.88, 29.44], [-8.45, 3.07, 29.41], [-5.34, 4.45, 28.19], [-7.72, 0.49, 28.17], [-6.21, 1.3, 27.73], [-8.58, 3.63, 27.68], [-7.07, 2.8, 27.3], [-4.71, 2.12, 27.31], [-6.38, 0.81, 26.03]], "relaxed_positions_A": [[-6.36, 1.7, 7.18], [-4.77, 2.27, 8.13], [-6.36, 3.33, 9.01], [-4.77, 0.96, 9.63], [-6.36, 0.0, 10.51], [-4.77, 3.7, 11.41], [-6.36, 1.39, 11.95], [-4.77, 2.32, 12.85], [-6.36, 3.23, 13.76], [-4.77, 0.91, 14.26], [-6.36, 4.63, 15.17], [-4.77, 3.72, 16.08], [-6.36, 1.41, 16.57], [-4.77, 2.32, 17.48], [-6.36, 3.23, 18.39], [-4.77, 0.91, 18.89], [-6.36, 0.0, 19.8], [-4.81, 3.68, 20.68], [-6.36, 1.3, 21.35], [-4.76, 2.28, 22.12], [-6.36, 3.19, 23.18], [-4.67, 0.96, 23.67], [-6.36, 0.15, 24.29], [-4.15, 4.1, 25.96], [-3.18, 1.7, 7.18], [-1.59, 2.27, 8.13], [-3.18, 3.33, 9.01], [-1.59, 0.96, 9.63], [-3.18, 0.0, 10.51], [-1.59, 3.7, 11.41], [-3.18, 1.39, 11.95], [-1.59, 2.32, 12.85], [-3.18, 3.23, 13.76], [-1.59, 0.91, 14.26], [-3.18, 4.63, 15.17], [-1.59, 3.72, 16.08], [-3.18, 1.41, 16.57], [-1.59, 2.32, 17.48], [-3.18, 3.23, 18.39], [-1.59, 0.91, 18.89], [-3.18, 0.0, 19.8], [-1.59, 3.71, 20.66], [-3.18, 1.42, 21.2], [-1.59, 2.41, 22.17], [-3.29, 3.36, 22.85], [-1.6, 0.83, 23.32], [-2.98, 4.53, 24.48], [-1.58, 3.16, 24.66], [-0.0, 1.7, 7.18], [-7.95, 2.27, 8.13], [-0.0, 3.33, 9.01], [-7.95, 0.96, 9.63], [-0.0, 0.0, 10.51], [-7.95, 3.7, 11.41], [-9.54, 1.39, 11.95], [-7.95, 2.32, 12.85], [0.0, 3.23, 13.76], [-7.95, 0.91, 14.26], [0.0, 4.63, 15.17], [-7.95, 3.72, 16.08], [0.0, 1.41, 16.57], [-7.95, 2.32, 17.48], [0.0, 3.23, 18.39], [-7.95, 0.91, 18.89], [0.0, 0.0, 19.8], [-7.91, 3.68, 20.68], [0.0, 1.42, 21.2], [-7.95, 2.29, 22.11], [-9.42, 3.37, 22.83], [-8.05, 0.97, 23.66], [-0.2, 4.55, 24.46], [-8.56, 4.13, 25.92], [-2.36, 4.2, 46.56], [-1.6, 2.07, 45.28], [-8.79, 2.63, 45.34], [-2.54, 3.6, 45.01], [-0.18, 1.32, 44.63], [-8.26, 0.4, 44.44], [-1.04, 4.44, 44.41], [-0.32, 1.92, 43.01], [-2.71, 3.07, 43.16], [-9.13, 4.46, 41.81], [-1.97, 0.46, 41.81], [-0.48, 1.29, 41.33], [-2.86, 3.6, 41.42], [-1.37, 2.77, 40.94], [-8.53, 2.14, 40.94], [-2.96, 4.17, 39.65], [-0.59, 0.74, 39.65], [-2.17, 2.14, 38.36], [-9.32, 2.77, 38.37], [-3.06, 3.61, 37.94], [-0.67, 1.3, 37.94], [-8.72, 0.45, 37.53], [-1.57, 4.46, 37.52], [-0.76, 1.86, 36.24], [-3.16, 3.05, 36.24], [-9.51, 4.46, 34.95], [-2.36, 0.45, 34.95], [-0.86, 1.3, 34.53], [-3.25, 3.61, 34.53], [-1.75, 2.77, 34.11], [-8.91, 2.14, 34.1], [-3.34, 4.17, 32.82], [-0.96, 0.74, 32.82], [-2.6, 2.14, 31.53], [-0.24, 2.79, 31.52], [-3.5, 3.62, 31.11], [-1.12, 1.3, 31.09], [-9.16, 0.46, 30.67], [-2.0, 4.44, 30.68], [-1.27, 1.84, 29.35], [-3.67, 3.06, 29.4], [-0.54, 4.46, 28.02], [-2.93, 0.45, 28.04], [-1.44, 1.31, 27.62], [-3.84, 3.6, 27.68], [-2.35, 2.78, 27.22], [-9.47, 2.16, 27.17], [-1.59, 0.76, 25.9], [-7.13, 4.2, 46.56], [-6.37, 2.07, 45.28], [-4.02, 2.63, 45.34], [-7.3, 3.6, 45.01], [-4.95, 1.32, 44.63], [-3.5, 0.4, 44.44], [-5.8, 4.44, 44.41], [-5.09, 1.92, 43.01], [-7.47, 3.07, 43.16], [-4.36, 4.46, 41.81], [-6.74, 0.46, 41.81], [-5.25, 1.29, 41.33], [-7.63, 3.6, 41.42], [-6.14, 2.77, 40.94], [-3.76, 2.14, 40.94], [-7.73, 4.17, 39.65], [-5.36, 0.74, 39.65], [-6.94, 2.14, 38.36], [-4.55, 2.77, 38.37], [-7.83, 3.61, 37.94], [-5.44, 1.3, 37.94], [-3.95, 0.45, 37.53], [-6.33, 4.46, 37.52], [-5.53, 1.86, 36.24], [-7.93, 3.05, 36.24], [-4.74, 4.46, 34.95], [-7.12, 0.45, 34.95], [-5.63, 1.3, 34.53], [-8.02, 3.61, 34.53], [-6.52, 2.77, 34.11], [-4.14, 2.14, 34.1], [-8.1, 4.17, 32.82], [-5.73, 0.74, 32.82], [-7.38, 2.14, 31.54], [-5.0, 2.78, 31.54], [-8.27, 3.61, 31.1], [-5.89, 1.3, 31.12], [-4.39, 0.46, 30.68], [-6.77, 4.44, 30.68], [-6.05, 1.88, 29.43], [-8.44, 3.05, 29.38], [-5.33, 4.44, 28.16], [-7.71, 0.47, 28.15], [-6.2, 1.3, 27.73], [-8.57, 3.62, 27.66], [-7.05, 2.79, 27.31], [-4.7, 2.11, 27.29], [-6.37, 0.82, 26.02]], "largest_force_eV_per_A": 0.189}, "notes_on_the_results": {"warnings": ["In the slab of AlF₃, the elements' potentials have shifted from the bulk's by amounts that differ by 0.28 eV, and their mean places its edges.", "AlF₃'s bare levels, and so the dipole, are those of its partly filled plane, and may be far from a real surface's. So may the line-up, where the crystals hardly bond.", "CoF₂'s d shells can be filled in several ways of nearly equal energy, and no lower one was sought, in the bulk or in a slab. Its gap and the work are less sure for that.", "The crystals have begun to react or mix, and the values include that. These atoms have lost at least half of their shortest bonds to their own crystal, and are bonded to the other: 2 F of CoF₂ (from Co to Al)."]}, "run_times": ["structure search with the learned potential PET-MAD and D3 (168 atoms): 503 s on 16 vCPUs (AMD EPYC).", "r²SCAN+rVV10 potentials and edges of a bulk crystal in our DFT code, 2 runs (6 to 8 atoms): 6 to 9 s each on 16 vCPUs (AMD EPYC).", "HSE06 band edges of a bulk crystal in our DFT code, 2 runs (6 to 8 atoms): 8 to 10 s each on 16 vCPUs (AMD EPYC, Intel Xeon).", "r²SCAN+rVV10 relaxation of a slab in our DFT code, 3 runs (72 to 168 atoms): 127 to 2,115 s each on 16 vCPUs (AMD EPYC, Intel Xeon).", "r²SCAN+rVV10 single point of a slab in our DFT code, 3 runs (72 to 168 atoms): 41 to 668 s each on 16 vCPUs (AMD EPYC)."]}